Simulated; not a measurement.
{"title": "Ordered monolayers of R–C≡CH (R = octyl) on diamond(111), with one H on each top C atom", "method": "Plane-wave PAW DFT in VASP 6.6.1, at 0 K with no vibrations. rev-vdW-DF2 relaxed the structures, and r²SCAN+rVV10, optB88-vdW and BEEF-vdW are single points on those. The three vdW-DFs use VASP's recommended PAW datasets at 500 eV, and r²SCAN+rVV10 harder ones at 600 eV. The single points have real-space projectors, a dipole correction and on a metal a finer mesh of k-points than the relaxations. Smearing is Gaussian, of 0.15 eV on a metal and otherwise 0.03, and energies are extrapolated to none. At each density, rigid molecules with extended chains were packed from random starts, the learned potential PET-MAD-S with D3 relaxed and varied the best of those, and DFT relaxed the lowest few. The free molecule is the lowest of up to four conformers, with its chain extended.", "known_errors": "This kind of calculation missed our marks against measured monolayers, each of which was compared at its measured density, or else at the one with the lowest energy per molecule. For 33 layers the change of work function was off by 0.5 to 0.6 eV (69 to 87%, by the functional), mostly too negative, which is about as poor as guessing one value. Only 8 of those were measured from a clean face, and there rev-vdW-DF2 was off by 0.4 eV (56%). The tilts of 22 were off by 23° (109%), mostly too large. The thicknesses of 13 were off by 18%, and the densities of 18 by 19%, both mostly too small. The energies are unchecked. A second, harder search of 55 random layers found a packing over 0.1 eV lower for 3 of them, by up to 0.3 eV (16%). It moved their changes of work function, which depend strongly on the packing, by about 0.14 eV (12%) on average, and by up to 1.6 eV. Finer k-points moved 16 layers' energies by at most 0.02 eV (0.3% on average). The layer is a perfect crystal with at most three molecules in its cell, on a flat face. So small a cell can space the heads unevenly, which overstates a layer's crowding. A real layer has disordered chains, domains and pinholes, and may rebuild the face, as thiolates do on Cu, Ag and Au by binding adatoms. The search started from the stated form of the head, with acidic protons free to move, so another form may be lower. No barrier to forming the layer, or to its falling apart, was calculated. The energies leave out the entropy that a gas loses on binding, and any solvent, so they don't by themselves say which density forms. ", "face": {"name": "diamond(111), with one H on each top C atom", "made": "The slab was cut from the bulk crystal, with 3 bilayers and an H-capped back. The lowest bilayer and its H are held. It keeps the lattice constants of r²SCAN+rVV10, and was relaxed again in each layer's own cell."}, "molecule": {"formula": "C₁₀H₁₈", "smiles": "C#CCCCCCCCC", "R": "octyl"}, "equation": "C–H* + R–C≡CH → C–CH=CHR*", "notation": "* marks what is on the face, and a negative energy is downhill from the clean face and the gas. A tilt is from the face's normal, and the thickness runs from the clean face's highest atom to each molecule's highest, both other than H, and is averaged over the cell's molecules. The change of work function is that of the vacuum level over the face, against that under the slab. It leaves out band bending.", "layers": [{"molecules_per_nm²": 5.21, "area_per_molecule_Å²": 19.2, "molecules_in_the_cell": 2, "k_points": "2×4", "energy_of_the_equation_per_molecule_eV": {"rev-vdW-DF2": -1.84, "r²SCAN+rVV10": -1.91, "optB88-vdW": -2.09, "BEEF-vdW": -1.35}, "energy_per_area_in_rev-vdW-DF2_eV_per_nm²": -9.6, "change_of_work_function_eV": {"rev-vdW-DF2": -0.41, "r²SCAN+rVV10": -0.36, "optB88-vdW": -0.38, "BEEF-vdW": -0.38}, "tilt_of_each_tail_degrees": [28, 23], "thickness_Å": 12.0, "gauche_bonds_within_the_cell's_tails": 0, "each_molecule's_bonds_to_the_face_Å": ["C–C 1.53", "C–C 1.53"], "packings_relaxed_with_the_potential": 80, "DFT's_other_packings_above_it_eV_per_molecule": [0.01, 0.02]}, {"molecules_per_nm²": 4.56, "area_per_molecule_Å²": 21.9, "molecules_in_the_cell": 1, "k_points": "3×4", "energy_of_the_equation_per_molecule_eV": {"rev-vdW-DF2": -1.85, "r²SCAN+rVV10": -1.92, "optB88-vdW": -2.1, "BEEF-vdW": -1.42}, "energy_per_area_in_rev-vdW-DF2_eV_per_nm²": -8.4, "change_of_work_function_eV": {"rev-vdW-DF2": -0.5, "r²SCAN+rVV10": -0.45, "optB88-vdW": -0.47, "BEEF-vdW": -0.47}, "tilt_of_each_tail_degrees": [38], "thickness_Å": 10.9, "gauche_bonds_within_the_cell's_tails": 0, "each_molecule's_bonds_to_the_face_Å": ["C–C 1.53"], "packings_relaxed_with_the_potential": 68, "DFT's_other_packings_above_it_eV_per_molecule": [0.04, 0.06]}, {"molecules_per_nm²": 3.65, "area_per_molecule_Å²": 27.4, "molecules_in_the_cell": 1, "k_points": "3×4", "energy_of_the_equation_per_molecule_eV": {"rev-vdW-DF2": -1.83, "r²SCAN+rVV10": -1.89, "optB88-vdW": -2.05, "BEEF-vdW": -1.43}, "energy_per_area_in_rev-vdW-DF2_eV_per_nm²": -6.7, "change_of_work_function_eV": {"rev-vdW-DF2": -0.44, "r²SCAN+rVV10": -0.4, "optB88-vdW": -0.42, "BEEF-vdW": -0.42}, "tilt_of_each_tail_degrees": [49], "thickness_Å": 9.5, "gauche_bonds_within_the_cell's_tails": 0, "each_molecule's_bonds_to_the_face_Å": ["C–C 1.53"], "packings_relaxed_with_the_potential": 59, "DFT's_other_packings_above_it_eV_per_molecule": [0.02, 0.03]}], "between_the_densities": {"molecules_per_nm²_with_the_lowest_energy_per_molecule": {"rev-vdW-DF2": 4.56, "r²SCAN+rVV10": 4.56, "optB88-vdW": 4.56, "BEEF-vdW": 3.65}, "one_density_is_within_0.05_eV_of_the_lowest_in_every_method": true, "energy_of_each_added_molecule_eV": {"from 3.65 to 4.56 per nm²": {"rev-vdW-DF2": -1.9, "r²SCAN+rVV10": -2.0, "optB88-vdW": -2.3, "BEEF-vdW": -1.4}, "from 4.56 to 5.21 per nm²": {"rev-vdW-DF2": -1.8, "r²SCAN+rVV10": -1.8, "optB88-vdW": -2.0, "BEEF-vdW": -0.9}}, "note": "An added molecule's energy is a small difference between two layers, which magnifies their errors several times."}, "structure_of_one_layer": {"molecules_per_nm²": 3.65, "cell_Å": [[-6.288, 2.178, 0.0], [0.0, -4.357, 0.0], [0.0, 0.0, 42.0]], "atoms_Å": ["C -3.77 0.73 2.10 held", "H -3.77 0.73 1.00 held", "C -5.03 0.00 2.61 held", "C -2.52 -0.00 4.16", "C -3.78 -0.73 4.68", "C -1.26 -0.72 6.20", "C -2.50 -1.45 6.70", "H -2.46 -1.43 7.81", "C -5.03 -1.45 2.10 held", "H -5.03 -1.45 1.00 held", "C 0.00 0.00 2.61 held", "C -3.77 -2.18 4.16", "C -5.03 1.46 4.68", "C -2.52 -2.90 6.21", "C -3.77 0.72 6.71", "H -3.75 0.70 7.82", "C -1.26 -3.63 2.10 held", "H -1.26 -3.63 1.00 held", "C -2.52 0.00 2.61 held", "C 0.00 0.00 4.16", "C -1.26 -0.73 4.66", "C -5.03 1.45 6.24", "C -0.01 -1.45 6.71", "H -0.04 -1.41 7.82", "C -2.52 -1.45 2.10 held", "H -2.52 -1.45 1.00 held", "C -3.77 -2.18 2.61 held", "C -1.26 -2.18 4.16", "C -2.52 -2.90 4.67", "C -0.00 -2.91 6.24", "C -1.27 -3.63 6.70", "H -1.32 -3.66 7.81", "C 0.00 -1.45 2.10 held", "H 0.00 -1.45 1.00 held", "C -1.26 -2.18 2.61 held", "C -5.03 0.00 4.17", "C 0.00 -2.91 4.68", "C -3.77 -0.73 6.23", "C -5.03 -1.45 6.79", "C -5.12 -1.40 8.32", "C -4.36 -1.81 9.35", "C -4.73 -1.57 10.79", "C -6.10 -0.94 11.04", "C -6.40 -0.72 12.52", "C -7.79 -0.12 12.76", "C -8.08 0.14 14.24", "C -9.47 0.71 14.50", "C -9.74 0.99 15.98", "C -11.14 1.54 16.24", "H -6.02 -0.88 8.65", "H -3.42 -2.35 9.22", "H -3.95 -0.94 11.25", "H -4.67 -2.53 11.34", "H -6.89 -1.58 10.59", "H -6.17 0.04 10.51", "H -6.31 -1.68 13.06", "H -5.64 -0.05 12.95", "H -7.89 0.82 12.19", "H -8.56 -0.81 12.35", "H -7.95 -0.80 14.81", "H -7.32 0.84 14.64", "H -10.23 0.01 14.11", "H -9.60 1.65 13.93", "H -9.59 0.05 16.55", "H -8.98 1.70 16.36", "H -11.31 1.74 17.31", "H -11.30 2.48 15.70", "H -11.91 0.83 15.91"]}, "run_times": ["rev-vdW-DF2 relaxation of a molecule in VASP, with the learned potential PET-MAD-S choosing the steps (28 atoms): 249 s on 32 vCPUs (AMD EPYC).", "single points of a molecule in VASP, in rev-vdW-DF2, optB88-vdW, BEEF-vdW (28 atoms): 320 s on 32 vCPUs (AMD EPYC).", "single points of a molecule in VASP, in r²SCAN+rVV10 (28 atoms): 280 s on 32 vCPUs (AMD EPYC).", "search over packings with the learned potential PET-MAD-S and D3 (112 atoms): 436 s on 32 vCPUs (Intel Xeon).", "rev-vdW-DF2 relaxation in VASP, with the learned potential PET-MAD-S choosing the steps, 11 runs (56 to 112 atoms): 201 to 987 s each on 32 vCPUs (AMD EPYC, Intel Xeon).", "single points in VASP, in rev-vdW-DF2, optB88-vdW, BEEF-vdW, 4 runs (56 to 112 atoms): 215 to 825 s each on 32 vCPUs (AMD EPYC).", "single points in VASP, in r²SCAN+rVV10, 6 runs (32 to 112 atoms): 206 to 1,000 s each on 32 vCPUs (AMD EPYC, Intel Xeon).", "single points in VASP, in rev-vdW-DF2, with spin, 3 runs (60 to 112 atoms): 191 to 518 s each on 32 vCPUs (AMD EPYC).", "search over packings with the learned potential PET-MAD-S and D3, 2 runs (60 to 68 atoms): 209 to 272 s each on 16 vCPUs (Intel Xeon).", "rev-vdW-DF2 relaxation in VASP, with the learned potential PET-MAD-S choosing the steps, 5 runs (32 to 40 atoms): 224 to 496 s each on 16 vCPUs (AMD EPYC).", "single points in VASP, in rev-vdW-DF2, optB88-vdW, BEEF-vdW, 2 runs (32 to 40 atoms): 298 to 402 s each on 16 vCPUs (AMD EPYC, Intel Xeon)."]}